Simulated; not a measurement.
{"formula": "Cu3VSeS3", "space_group": "R3m", "property": "Raman spectrum", "method": {"name": "harmonic modes at Γ, from force constants, Born charges and Raman tensors by perturbation theory in r²SCAN, with Placzek's formula for a powder's areas at 532 nm and 300 K, off resonance", "program": "The DFT code, with our own scripts for the modes, their symmetries and their areas", "known_error": "In our tests on 40 insulators, half of 110 measured Raman lines were met within 1.4%, and nine in ten within 7%; the line of largest area was the one that is measured strongest in 8 of 10 crystals (whose spectra we took from memory), and no efficiency was set against a measured one."}, "notes": ["Strongest means of largest area. Widths aren't calculated, and a narrow line may stand taller.", "Only a few kinds of bond are examined in naming a mode's motion, so it may also stretch others.", "Copper's filled 3d levels lie too high in r²SCAN, which often makes the gap far too narrow, so the electrons' response may be several times too large.", "Stability away from Γ wasn't calculated.", "The remaining notes are on the crystal's structure and ground state.", "r²SCAN puts Cu's and Ag's filled d levels too high, so such a compound's gap is typically 0.6 to 1.1 eV too narrow, and can close."], "caution": "Some of these results are doubtful; see the notes after them.", "structure": {"cell": {"a": 7.747, "c": 9.223}, "sites": [["Cu", "9b", 0.1639, 0.8361, 0], ["V", "3a", 0, 0, 0.169], ["Se", "3a", 0, 0, 0.4227], ["S", "9b", 0.1788, 0.8212, 0.7544]], "relaxed_in": "r²SCAN", "starting_structure": "a guess, made by putting other elements into another crystal's structure, and relaxing or resizing it with learned potentials"}, "values": {"lines_allowed_by_symmetry": 12, "strongest_line_cm-1": 338, "strongest_line_percent_of_area": 29, "strongest_line_efficiency_1e-9_per_cm_per_sr": 2000, "total_efficiency_1e-9_per_cm_per_sr": 6900, "lines": [{"frequency_cm-1": 87, "symmetry": "E", "area_percent_of_strongest": 1, "kinetic_energy_and_motion": "Cu 74%"}, {"frequency_cm-1": 151, "symmetry": "A1", "area_percent_of_strongest": 6, "kinetic_energy_and_motion": "Cu 93%"}, {"frequency_cm-1": 160, "symmetry": "E", "area_percent_of_strongest": 15, "kinetic_energy_and_motion": "Cu 92%"}, {"frequency_cm-1": 175, "symmetry": "A1", "area_percent_of_strongest": 26, "kinetic_energy_and_motion": "Se 51%, Cu 33%"}, {"frequency_cm-1": 191, "symmetry": "E", "area_percent_of_strongest": 17, "kinetic_energy_and_motion": "Se 61%, Cu 37%"}, {"frequency_cm-1": 204, "symmetry": "E", "area_percent_of_strongest": 32, "kinetic_energy_and_motion": "S 37%, V 31%, Cu 29%"}, {"frequency_cm-1": 285, "symmetry": "E", "area_percent_of_strongest": 3, "kinetic_energy_and_motion": "S 82%, Cu 16%; stretches Cu–S"}, {"frequency_cm-1": 288, "symmetry": "A1", "area_percent_of_strongest": 20, "kinetic_energy_and_motion": "S 59%, Cu 25%; stretches Cu–S"}, {"frequency_cm-1": 307, "symmetry": "E", "area_percent_of_strongest": 64, "kinetic_energy_and_motion": "S 97%; stretches Cu–S"}, {"frequency_cm-1": 338, "symmetry": "A1", "area_percent_of_strongest": 100, "kinetic_energy_and_motion": "S 52%, V 30%, Se 16%"}, {"frequency_cm-1": 421, "symmetry": "A1", "area_percent_of_strongest": 58, "kinetic_energy_and_motion": "S 59%, V 38%; stretches V–S"}, {"frequency_cm-1": 446, "symmetry": "E", "area_percent_of_strongest": 2, "kinetic_energy_and_motion": "V 49%, S 48%; stretches V–S"}], "optical_modes_by_where_symmetry_allows_them": {"Raman and infrared": "5A1 + 7E", "neither Raman nor infrared": "2A2"}, "mean_electronic_permittivity": 7.07}, "ground_state": {"method": "r²SCAN", "program": "dft", "energy_above_hull_meV_per_atom": 0, "magnetic_order": "none"}, "notes_on_the_results": {"notes": ["In the vibration at 338 cm⁻¹, with the largest move of an atom taken as 0.1 Å, the first-order changes of length include +0.05 Å for V–S (2.20 Å long), −0.04 to +0.05 Å for Cu–S (2.27 to 2.29 Å long), +0.16 Å for V–Se (2.34 Å long) and +0.03 Å for Cu–Se (2.42 Å long).", "With a least direct gap of only 1.47 eV in r²SCAN, the Raman strengths are rough, and in our test a gap of 1.2 eV gave ZnO the wrong strongest line. They grow fast as a gap narrows, so any error in the gap shows in them, and a laser of 2.33 eV that is near the real gap, or above it, gives other strengths, by resonance.", "Polar modes are given at their transverse frequencies, with only the Raman area that is scattered within about 15 cm⁻¹ of those. Their longitudinal and oblique waves scatter at other frequencies, up to 454 cm⁻¹, and are left out of the lines, the total and the shares."]}, "run_times": {"this_property": ["r²SCAN DFPT Γ-point phonons, permittivity and Born charges with their ground state (8 atoms, 128 k-points, further k-points of its own for the field's response): 34 s on 16 vCPUs (AMD EPYC).", "r²SCAN DFPT Raman tensors and χ⁽²⁾ with their ground state (8 atoms, 5×5×5 k-mesh, 6×6×6 k-mesh for the density and further k-points of its own for the field's response): 56 s on 16 vCPUs (AMD EPYC).", "Together these used 24 vCPU-minutes."]}}